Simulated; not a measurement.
{"formula": "Hf3Pd12Ga", "space_group": "P4/mmm", "property": "plasma frequency and Fermi velocity", "method": {"name": "r²SCAN", "program": "The DFT code and BoltzTraP2 26.3.1", "known_error": "In our tests on 28 metals, its plasma frequencies missed the measured ones by 13% in the median and were mostly too high, most of all in the magnets Fe and FeSn, at 1.7 and 2.6 times the measured."}, "notes": ["BoltzTraP2 interpolated the bands from 546 irreducible k-points. The sums over the Fermi surface are at 300 K, without spin–orbit coupling. The plasma frequency is Drude's, unscreened. All electrons are taken to have one mean free path λ, which isn't calculated. Correlations that make electrons heavier are left out."], "values": {"plasma_frequency_eV": 2.55, "rms_fermi_velocity_1e5_m_per_s": 5.66, "resistivity_times_mean_free_path_1e-16_ohm_m2": 45.6, "lowest_plasma_frequency_eV": 1.85, "highest_plasma_frequency_eV": 2.84, "resistivity_times_mean_free_path_along_best_axis_1e-16_ohm_m2": 35.8, "resistivity_times_mean_free_path_along_worst_axis_1e-16_ohm_m2": 101}, "structure": {"cell": {"a": 3.966, "c": 15.773}, "sites": [["Hf", "1a", 0, 0, 0], ["Hf", "2g", 0, 0, 0.2564], ["Pd", "1c", 0.5, 0.5, 0], ["Pd", "1d", 0.5, 0.5, 0.5], ["Pd", "2h", 0.5, 0.5, 0.2518], ["Pd", "4i", 0, 0.5, 0.1258], ["Pd", "4i", 0, 0.5, 0.3779], ["Ga", "1b", 0, 0, 0.5]], "relaxed_in": "r²SCAN", "starting_structure": "a guess, made by putting other elements into another crystal's structure, and relaxing or resizing it with learned potentials"}, "ground_state": {"method": "r²SCAN", "program": "dft", "energy_above_hull_meV_per_atom": 0, "magnetic_order": "none"}, "notes_on_the_results": {"notes": ["The plasma frequency is 2.84 eV in the ab plane and 1.85 along c, with a root mean square of 2.55. On their own k-mesh, these sums have 0.12 states per eV and atom at the Fermi level.", "The resistivity times λ is 35.8 × 10⁻¹⁶ Ω m² in the ab plane and 101 along c, with a harmonic mean of 45.6."]}, "run_times": {"this_property": ["r²SCAN single point with band energies, 7 runs (16 atoms, 196 k-points): from 14 s (bands at 44 k-points) to 56 s (bands at 320 k-points) on 16 vCPUs, summing to 4.0 min.", "BoltzTraP2, band interpolation and Boltzmann transport, 4 runs (16 atoms, 9 bands): from 6 s (44 irreducible k-points) to 9 s (546 irreducible k-points) on 4 vCPUs, summing to 31 s.", "Together these used 65 vCPU-minutes."]}}